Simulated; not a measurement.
{"formula": "Pt5In2S6", "space_group": "P2_1/c", "property": "elastic stiffness", "method": {"name": "r²SCAN, from the stresses under strains of about 1% with the atoms relaxed, at 0 K", "program": "dft", "known_error": "In our tests of r²SCAN on semiconductors and insulators without moments, the bulk modulus was typically 6% from the measured one (167 crystals), and the shear modulus 4%, mostly too high (57). The strained cells have tetrahedra with Blöchl's correction."}, "notes": ["The constants are the independent ones, in Voigt's notation, with x along a and y in the plane of a and b.", "The first three moduli are a polycrystal's, as Hill's means of Reuss's and Voigt's bounds, and they give the sound speeds and the Debye temperature. The hydrostatic bulk modulus is a single crystal's, in the limit of zero pressure. The minimum conductivity is Cahill's estimate of what vibrations alone would carry in the same solid fully disordered, at high temperature, and isn't the crystal's.", "An elastically stable crystal can still have unstable vibrations.", "The values leave out spin–orbit coupling."], "caution": "Some of these results are doubtful; see the notes after them.", "structure": {"cell": {"a": 6.904, "b": 6.987, "c": 12.383, "beta": 115.91}, "sites": [["Pt", "2a", 0, 0, 0], ["Pt", "4e", -0.0012, 0.0852, 0.2676], ["Pt", "4e", 0.5005, 0.1759, 0.7416], ["In", "4e", 0.3211, 0.6791, 0.9402], ["S", "4e", 0.1642, 0.1466, 0.8881], ["S", "4e", 0.2552, 0.0766, 0.1896], ["S", "4e", 0.2556, 0.5733, 0.1578]], "relaxed_in": "r²SCAN", "starting_structure": "a guess, made by putting other elements into another crystal's structure, and relaxing or resizing it with learned potentials"}, "values": {"bulk_modulus_GPa": 69.7, "shear_modulus_GPa": 22.3, "young_modulus_GPa": 60.4, "poisson_ratio": 0.36, "elastically_stable": true, "elastic_constants_GPa": {"C11": 115, "C12": 46.3, "C13": 66.8, "C22": 129, "C23": 41.3, "C33": 86.8, "C44": 12.7, "C55": 18.1, "C66": 39.3, "C15": -0.1, "C25": 5.0, "C35": -9.9, "C46": 4.1}, "density_g_per_cm3": 8.64, "hydrostatic_bulk_modulus_GPa": 68.4, "bulk_modulus_bounds_GPa": [68.4, 71.1], "shear_modulus_bounds_GPa": [18.7, 25.8], "universal_anisotropy_index": 1.9, "bulk_over_shear_modulus": 3.13, "young_moduli_along_x_y_z_GPa": [59.2, 102, 39.9], "linear_compressibilities_along_x_y_z_per_TPa": [2.28, 4.19, 8.15], "longitudinal_sound_speed_km_per_s": 3.39, "transverse_sound_speed_km_per_s": 1.61, "mean_sound_speed_km_per_s": 1.81, "debye_temperature_K": 196, "minimum_lattice_thermal_conductivity_W_per_m_K": 0.49}, "ground_state": {"method": "r²SCAN", "program": "dft", "energy_above_hull_meV_per_atom": 93, "magnetic_order": "none"}, "notes_on_the_results": {"notes": ["The crystal is so anisotropic that its polycrystal's shear modulus, and what follows from that, is only a rough guide.", "The remaining notes are on the crystal's structure and ground state.", "In r²SCAN, a gap as narrow as this crystal's is often half the real one, or less."]}, "run_times": {"this_property": ["r²SCAN relaxation in a fixed cell for the elastic constants, 9 runs (26 atoms, 320 k-points): from 42 s to 4.9 min (both of those: 5 steps) on 16 vCPUs, summing to 20 min.", "r²SCAN single point for the elastic constants (26 atoms, 320 k-points): 63 s on 16 vCPUs (Intel Xeon).", "Together these used 5.5 vCPU-hours."]}}